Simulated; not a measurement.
{"formula": "ThNiAl4Si2", "space_group": "P4/mmm", "property": "orbital make-up of the electronic states", "method": {"name": "r²SCAN, with Löwdin's projections of the states", "program": "our DFT code", "known_error": "In our tests on 61 crystals, our DFT code and VASP agreed within 0.05 eV on a centre and 1 point on a share nine times in ten, but another choice of orbitals often changes a share by 10 to 60% of itself, and typically moves a centre by 0.1 eV, or by 0.3 for an early metal's d and 0.7 for a metal's p."}, "notes": ["Our DFT code projects the states on free atoms' orbitals, made orthogonal by Löwdin's method, and our own script averages over energy, so counts and shares are approximate.", "A shell's centre is the mean energy of the middle 80% of its filled states, over all its element's atoms, and its marks are the means around their 10% and 90% points. Its count includes its share of the bonds, so a formally empty shell has one too.", "Energies are from the Fermi level, and states are counted down to −12 eV, or −17 for Th 6d, Al 3p and Si 3p. A shell may have gaps between its marks, so its centre is a mean and needn't be a level. Weight in a distant band can pull a mark far out, and the centre too.", "Densities of states are of both spins, and are converged to about 5%, except beside narrow peaks and in dips. Those at the Fermi level are averaged over about 0.1 eV, so beside a steep edge they take in its tail.", "The rest of the states lies in shells that aren't named, such as most elements' outer s, or in no orbital, as between the atoms. Most metals' empty p shells aren't projected on, so their neighbours' counts and shares take in part of that weight.", "The d shell of Th is wide enough to take in part of the neighbours' states, so its weight in the filled states and at the Fermi level can be too high.", "The f shell of Th is empty in the free atom, so its count is mixed in from other states, and its weight in the filled states and at the Fermi level depends much on the projection.", "These states are calculated without spin–orbit coupling, which would split Th 5f and Th 6d."], "values": {"filled_shells": {"Th 6d": {"electrons_per_atom": 2.8, "centre_eV": -3.41, "lower_mark_eV": -8.6, "upper_mark_eV": -0.4}, "Th 5f": {"electrons_per_atom": 0.7, "centre_eV": -1.6, "lower_mark_eV": -5.3, "upper_mark_eV": -0.2}, "Ni 3d": {"electrons_per_atom": 8.9, "centre_eV": -3.0, "lower_mark_eV": -4.1, "upper_mark_eV": -2.0}, "Al 3p": {"electrons_per_atom": 2.1, "centre_eV": -4.43, "lower_mark_eV": -9.2, "upper_mark_eV": -1.1}, "Si 3p": {"electrons_per_atom": 2.9, "centre_eV": -3.97, "lower_mark_eV": -7.5, "upper_mark_eV": -1.2}}, "states_at_the_fermi_level_per_eV_per_atom": 0.44, "mean_states_per_eV_per_atom_in_ranges_from_the_fermi_level": {"−1.5 to 0 eV": 0.32, "−0.3 to 0 eV": 0.43, "0 to 0.3 eV": 0.51, "0 to 1.5 eV": 0.54}, "shares_at_the_fermi_level_percent": {"Th 6d": 24, "Al 3p": 21, "Si 3p": 16, "Th 5f": 13, "Ni 3d": 7, "the rest": 20}, "states_at_the_fermi_level_per_eV_per_atom_of_its_element": {"Th 6d": 0.84, "Th 5f": 0.44, "Ni 3d": 0.25, "Al 3p": 0.18, "Si 3p": 0.29}}, "structure": {"cell": {"a": 4.053, "c": 8.351}, "sites": [["Th", "1a", 0, 0, 0], ["Ni", "1b", 0, 0, 0.5], ["Al", "4i", 0, 0.5, 0.3417], ["Si", "2h", 0.5, 0.5, 0.1489]], "relaxed_in": "r²SCAN", "starting_structure": "a guess, made by putting other elements into another crystal's structure, and relaxing or resizing it with learned potentials"}, "ground_state": {"method": "r²SCAN", "program": "our DFT code", "energy_above_hull_meV_per_atom": 1, "magnetic_order": "none"}, "notes_on_the_results": {"notes": ["Within 1.5 eV of the Fermi level the density of states, per eV and atom and averaged over about 0.1 eV, is highest (0.73) at the upper end of that range. Within 1.5 eV of the Fermi level it is lowest (0.16) at −1.10 eV."]}, "run_times": {"this_property": ["Our DFT code, r²SCAN single point with density of states (8 atoms, 405 k-points, 2,048-point k-mesh for the density of states): 15 s on 16 vCPUs (Intel Xeon)."]}}